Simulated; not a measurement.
{"material": "Cmcm BaPdS₂(110) on F-43m ZnS(110)", "family": "junctions of semiconductors and insulators", "design": {"substrate": "ZnS", "film": "BaPdS2", "fit": 1}, "method": "One abrupt interface between two stoichiometric slabs in vacuum, at 0 K, with the film strained to the substrate. Indices are on the axes of each space group's standard setting. Each crystal was relaxed beforehand in r²SCAN+rVV10 in VASP. The learned potential PET-MAD ranked its faces and endings, and with D3 chose the arrangement, and but for magnetic metals and some other magnets set the film's thinning and inner displacements and each slab's far face, which DFT holds as they are. r²SCAN+rVV10 in our DFT code (PAW, 480 eV, dipole correction) relaxed up to 6 Å on each side of the interface, and the same atoms of each slab alone, for up to three pairs of endings. The values are those of the pair with the highest work of separation less the cost of its two cuts, which is the potential's less what the bare slabs gain in DFT. Band edges are those of the unstrained bulk crystals in HSE06, plus any spin–orbit shift from r²SCAN in VASP, lined up by the atoms' potentials in each slab's middle, and followed to the interface along any field there.", "check_against_measurements": {"summary": "The valence offsets were compared with published measurements on 103 pairs, whatever face was measured, and the conduction offsets on 40, many of them derived from measured gaps. They were 0.91 and 0.93 eV off (root mean square). Half of the valence offsets were within 0.38 eV, but 19 missed by over 1 eV, and the worst by 3.9 eV. Sorted afterwards, those with a face that is said to be made neutral by a partly filled plane, or with a warning of a field, did no better than predicting no change, and those with a gap of over 6 eV were about 1.2 eV off. The work and the dipole are unchecked. About a fifth of the library was added after this comparison: most of its magnets, ordered alloys and semimetals, every crystal of over 24 atoms, and those with Pr, Nd or a noble gas.", "properties": {"valence offset": {"bar": "missed, with a mean error in a change of 0.92 eV, against a bar of 0.35 and 1.76 for predicting no change", "least_change_taken_as_resolved": "0.95 eV"}, "conduction offset": {"bar": "missed, with a mean error in a change of 0.70 eV, against a bar of 0.35 and 1.42 for predicting no change", "least_change_taken_as_resolved": "0.95 eV"}}}, "known_limit": "Our DFT code often warns that a k-mesh, which is shifted off Γ, lacks the crystal's symmetry. For 107 bulk crystals with that warning, the HSE06 gaps were within 0.1 eV of VASP's. Its effect on the slabs is untested.", "warnings": ["Nothing tests how far the two crystals would react in time, or whether this interface could be grown. Other faces, endings or oxygen contents can give very different values."], "substrate": {"formula": "ZnS", "space_group": "F-43m", "lattice_lengths_A": [5.37, 5.37, 5.37], "face": "(110)", "cells_in_the_ending": 1, "outer_planes_before_relaxing": "ZnS, ZnS at 1.9 Å", "on_the_relaxed_bare_face": "each element's outermost atom lies at a depth of 0.0 Å for S and 0.6 Å for Zn", "hse06_gap_eV": 3.4, "r2scan_rvv10_gap_without_spin_orbit_coupling_eV": 2.7, "spin_orbit_coupling_included": true, "bare_ionisation_energy_eV": 6.79, "bare_electron_affinity_eV": 3.39}, "film": {"formula": "BaPdS2", "space_group": "Cmcm", "lattice_lengths_A": [6.777, 10.667, 5.605], "face": "(110)", "cells_in_the_ending": 1, "outer_planes_before_relaxing": "BaS, S at 1.2 Å, Pd₂ at 2.0 Å, S at 2.8 Å", "on_the_relaxed_bare_face": "each element's outermost atom lies at a depth of 0.0 Å for S, 0.2 Å for Ba and 1.9 Å for Pd", "note": "The lattice lengths are the unstrained crystal's, and the bare levels the strained film's.", "hse06_gap_eV": 1.2, "r2scan_rvv10_gap_without_spin_orbit_coupling_eV": 0.33, "spin_orbit_coupling_included": true, "bare_ionisation_energy_eV": 3.99, "bare_electron_affinity_eV": 2.79}, "fit": "3 cells of BaPdS₂(110) on 5 of ZnS(110), with [001] along [001], in 102.0 Å² and 196 atoms; the film is strained by +0.2% and −4.2% in the plane and +1.5% along its normal", "values": {"valence_offset_eV": 1.25, "conduction_offset_eV": -0.95, "work_of_separation_J_per_m2": 0.54, "shortest_distance_across_A": 2.36, "interface_dipole_eV": -1.55, "alignment": "straddling (type I), with the lower conduction edge in BaPdS₂ and the higher valence edge in BaPdS₂"}, "standard_errors": {}, "definitions": {"valence_offset_eV": "The film's valence edge less the substrate's.", "conduction_offset_eV": "The film's conduction edge less the substrate's.", "work_of_separation_J_per_m2": "The energy to part the interface into two relaxed slabs, with the film still strained.", "shortest_distance_across_A": "The shortest distance between an atom of the substrate and one of the film.", "interface_dipole_eV": "How far joining raises the film's levels against the substrate's, from where a common vacuum level puts them."}, "search": ["the learned potential PET-MAD, with D3's dispersion, relaxed 32 placings, and has a work of separation of 0.57 J/m² for this one", "ZnS ends, before relaxing and in one cell of its face, in ZnS, ZnS at 1.9 Å", "BaPdS₂ ends, before relaxing and in one cell of its face, in BaS, S at 1.2 Å, Pd₂ at 2.0 Å, S at 2.8 Å"], "other_endings": [], "bonding": "shortest distance across 2.36 Å (S–Zn, the film's atom first); contacts within 1.17 times their covalent radii and 0.7 Å of both atoms' shortest: S–Zn 2.0 per nm² at 2.36–2.38 Å, Ba–S 5.9 per nm² at 3.34–3.70 Å, Ba–Zn 2.9 per nm² at 3.53–3.69 Å", "structure": {"cell_A": [[0.0, 5.37, 0.0], [-18.987, 0.0, 0.0], [0.0, 0.0, 53.76]], "symbols": "Zn S Zn S Zn S Zn S Zn S Zn S Zn S Zn S Zn S Zn S Zn S Zn S Zn S Zn S Zn S Zn S Zn S Zn S Zn S Zn S Zn S Zn S Zn S Zn S Zn S Zn S Zn S Zn S Zn S Zn S Zn S Zn S Zn S Zn S Zn S Zn S Zn S Zn S Zn S Zn S Zn S Zn S Zn S Zn S Zn S Zn S Zn S Zn S Zn S Zn S Ba S S Pd Pd S S Ba Ba S S Pd Pd S S Ba Ba S S Pd Pd S S Ba Ba S S Pd Pd S S Ba Ba S S Pd Pd S S Ba Ba S S Pd Pd S S Ba Ba S S Pd Pd S S Ba Ba S S Pd Pd S S Ba Ba S S Pd Pd S S Ba Ba S S Pd Pd S S Ba Ba S S Pd Pd S S Ba Ba S S Pd Pd S S Ba", "substrate_atoms": 100, "positions_from_the_learned_potential_A": [[-13.29, 3.07, 7.11], [-11.39, 4.12, 6.55], [-15.19, 5.37, 8.49], [-13.29, 1.34, 8.59], [-13.29, 2.7, 10.5], [-15.19, 4.05, 10.45], [-11.39, 5.37, 12.37], [-13.29, 1.34, 12.37], [-13.29, 2.69, 14.27], [-11.39, 4.03, 14.27], [-15.19, 0.0, 16.17], [-13.29, 1.34, 16.17], [-13.29, 2.69, 18.06], [-15.19, 4.03, 18.06], [-15.18, 5.34, 19.99], [-13.3, 1.35, 19.98], [-13.35, 2.69, 21.9], [-15.18, 4.08, 21.96], [-15.05, 0.07, 23.92], [-13.2, 1.48, 23.87], [-9.5, 3.07, 7.11], [-7.6, 4.12, 6.55], [-11.39, 5.37, 8.49], [-9.49, 1.34, 8.59], [-9.49, 2.7, 10.5], [-11.39, 4.05, 10.45], [-7.6, 5.37, 12.37], [-9.49, 1.34, 12.37], [-9.49, 2.69, 14.27], [-7.6, 4.03, 14.27], [-11.39, 0.0, 16.17], [-9.49, 1.34, 16.17], [-9.49, 2.69, 18.06], [-11.39, 4.03, 18.06], [-11.4, 0.02, 19.91], [-9.48, 1.34, 19.94], [-9.41, 2.69, 21.82], [-11.39, 3.99, 21.8], [-11.38, 0.47, 23.06], [-9.53, 1.48, 23.76], [-5.7, 3.07, 7.11], [-3.8, 4.12, 6.55], [-7.59, 5.37, 8.49], [-5.7, 1.34, 8.59], [-5.7, 2.7, 10.5], [-7.59, 4.05, 10.45], [-3.8, 5.37, 12.37], [-5.7, 1.34, 12.37], [-5.7, 2.69, 14.27], [-3.8, 4.03, 14.27], [-7.6, 0.0, 16.17], [-5.7, 1.34, 16.17], [-5.7, 2.69, 18.06], [-7.6, 4.03, 18.06], [-7.58, 5.36, 19.97], [-5.7, 1.36, 19.99], [-5.79, 2.63, 21.96], [-7.58, 4.09, 21.93], [-7.72, 0.05, 23.88], [-5.72, 1.32, 23.91], [-1.9, 3.07, 7.11], [-0.0, 4.12, 6.55], [-3.8, 5.37, 8.49], [-1.9, 1.34, 8.59], [-1.9, 2.7, 10.5], [-3.8, 4.05, 10.45], [-0.0, 5.37, 12.37], [-1.9, 1.34, 12.37], [-1.9, 2.69, 14.27], [-0.0, 4.03, 14.27], [-3.8, 0.0, 16.17], [-1.9, 1.34, 16.17], [-1.9, 2.69, 18.06], [-3.8, 4.03, 18.06], [-3.82, 0.0, 19.94], [-1.9, 1.33, 19.96], [-1.9, 2.73, 21.84], [-3.84, 4.0, 21.85], [-3.75, 0.43, 23.23], [-1.89, 1.51, 23.78], [-17.09, 3.07, 7.11], [-15.19, 4.12, 6.55], [-18.99, 5.37, 8.49], [-17.09, 1.34, 8.59], [-17.09, 2.7, 10.5], [-18.99, 4.05, 10.45], [-15.19, 5.37, 12.37], [-17.09, 1.34, 12.37], [-17.09, 2.69, 14.27], [-15.19, 4.03, 14.27], [0.0, 0.0, 16.17], [-17.09, 1.34, 16.17], [-17.09, 2.69, 18.06], [0.0, 4.03, 18.06], [-18.97, 0.01, 19.93], [-17.07, 1.35, 19.97], [-16.99, 2.62, 21.91], [-18.94, 3.99, 21.82], [-0.07, 0.38, 23.22], [-17.09, 1.31, 23.84], [-0.75, 1.26, 47.02], [-16.54, 1.27, 47.21], [-14.57, 3.95, 46.08], [-16.39, 5.29, 45.29], [-16.38, 2.61, 45.29], [-18.14, 1.27, 44.44], [-16.28, 3.95, 43.31], [-0.51, 3.95, 43.18], [-16.77, 1.26, 41.49], [-0.99, 1.27, 41.39], [-18.15, 3.94, 40.23], [-0.95, 5.3, 39.45], [-0.95, 2.61, 39.45], [-15.39, 1.29, 38.66], [-0.91, 3.95, 37.51], [-16.77, 3.96, 37.41], [-1.43, 1.26, 35.68], [-17.29, 1.27, 35.59], [-15.46, 3.94, 34.43], [-17.25, 5.3, 33.64], [-17.25, 2.61, 33.64], [-0.05, 1.29, 32.85], [-17.2, 3.95, 31.7], [-1.42, 3.96, 31.6], [-17.71, 1.25, 29.93], [-14.56, 1.35, 29.77], [-0.04, 3.93, 28.67], [-1.82, 5.29, 27.88], [-1.83, 2.6, 27.85], [-16.34, 1.25, 27.15], [-1.72, 3.99, 25.97], [-17.54, 3.81, 26.0], [-13.41, 1.26, 47.02], [-10.21, 1.27, 47.21], [-8.24, 3.95, 46.08], [-10.06, 5.29, 45.29], [-10.05, 2.61, 45.29], [-11.81, 1.27, 44.44], [-9.95, 3.95, 43.31], [-13.17, 3.95, 43.18], [-10.44, 1.26, 41.49], [-13.65, 1.27, 41.39], [-11.82, 3.94, 40.23], [-13.61, 5.3, 39.45], [-13.61, 2.61, 39.45], [-9.07, 1.29, 38.66], [-13.56, 3.95, 37.51], [-10.44, 3.96, 37.41], [-14.09, 1.26, 35.68], [-10.96, 1.27, 35.59], [-9.13, 3.94, 34.43], [-10.92, 5.3, 33.64], [-10.92, 2.61, 33.64], [-12.71, 1.29, 32.85], [-10.87, 3.95, 31.7], [-14.08, 3.96, 31.6], [-11.37, 1.26, 29.9], [-8.23, 1.3, 29.75], [-12.71, 3.95, 28.56], [-14.49, 5.35, 27.83], [-14.57, 2.67, 27.8], [-10.0, 1.19, 27.14], [-14.39, 4.12, 25.83], [-11.19, 3.63, 25.81], [-7.08, 1.26, 47.02], [-3.88, 1.27, 47.21], [-1.92, 3.95, 46.08], [-3.73, 5.29, 45.29], [-3.72, 2.61, 45.29], [-5.48, 1.27, 44.44], [-3.62, 3.95, 43.31], [-6.84, 3.95, 43.18], [-4.12, 1.26, 41.49], [-7.32, 1.27, 41.39], [-5.49, 3.94, 40.23], [-7.28, 5.3, 39.45], [-7.28, 2.61, 39.45], [-2.74, 1.29, 38.66], [-7.23, 3.95, 37.51], [-4.11, 3.96, 37.41], [-7.76, 1.26, 35.68], [-4.63, 1.27, 35.59], [-2.8, 3.94, 34.43], [-4.59, 5.3, 33.64], [-4.59, 2.61, 33.64], [-6.38, 1.29, 32.85], [-4.55, 3.95, 31.7], [-7.75, 3.96, 31.6], [-5.02, 1.25, 29.89], [-1.92, 1.29, 29.86], [-6.39, 3.92, 28.62], [-8.15, 5.29, 27.81], [-8.18, 2.6, 27.78], [-3.61, 1.22, 27.08], [-8.05, 4.05, 25.8], [-4.84, 3.79, 25.98]], "relaxed_positions_A": [[-13.29, 3.07, 7.11], [-11.39, 4.12, 6.55], [-15.19, 5.37, 8.49], [-13.29, 1.34, 8.59], [-13.29, 2.7, 10.5], [-15.19, 4.05, 10.45], [-11.39, 5.37, 12.37], [-13.29, 1.34, 12.37], [-13.29, 2.69, 14.27], [-11.39, 4.03, 14.27], [-15.19, 0.0, 16.17], [-13.29, 1.34, 16.17], [-13.29, 2.69, 18.06], [-15.19, 4.03, 18.06], [-15.18, 5.35, 20.0], [-13.3, 1.36, 19.98], [-13.36, 2.7, 21.92], [-15.19, 4.09, 21.97], [-15.05, 0.08, 23.96], [-13.2, 1.49, 23.87], [-9.5, 3.07, 7.11], [-7.6, 4.12, 6.55], [-11.39, 5.37, 8.49], [-9.49, 1.34, 8.59], [-9.49, 2.7, 10.5], [-11.39, 4.05, 10.45], [-7.6, 5.37, 12.37], [-9.49, 1.34, 12.37], [-9.49, 2.69, 14.27], [-7.6, 4.03, 14.27], [-11.39, 0.0, 16.17], [-9.49, 1.34, 16.17], [-9.49, 2.69, 18.06], [-11.39, 4.03, 18.06], [-11.4, 0.03, 19.92], [-9.48, 1.34, 19.94], [-9.4, 2.71, 21.83], [-11.39, 4.0, 21.79], [-11.38, 0.48, 23.08], [-9.52, 1.49, 23.76], [-5.7, 3.07, 7.11], [-3.8, 4.12, 6.55], [-7.59, 5.37, 8.49], [-5.7, 1.34, 8.59], [-5.7, 2.7, 10.5], [-7.59, 4.05, 10.45], [-3.8, 5.37, 12.37], [-5.7, 1.34, 12.37], [-5.7, 2.69, 14.27], [-3.8, 4.03, 14.27], [-7.6, 0.0, 16.17], [-5.7, 1.34, 16.17], [-5.7, 2.69, 18.06], [-7.6, 4.03, 18.06], [-7.58, 5.36, 19.98], [-5.7, 1.37, 19.99], [-5.79, 2.63, 21.96], [-7.58, 4.1, 21.93], [-7.72, 0.06, 23.91], [-5.72, 1.34, 23.9], [-1.9, 3.07, 7.11], [-0.0, 4.12, 6.55], [-3.8, 5.37, 8.49], [-1.9, 1.34, 8.59], [-1.9, 2.7, 10.5], [-3.8, 4.05, 10.45], [0.0, 5.37, 12.37], [-1.9, 1.34, 12.37], [-1.9, 2.69, 14.27], [0.0, 4.03, 14.27], [-3.8, 0.0, 16.17], [-1.9, 1.34, 16.17], [-1.9, 2.69, 18.06], [-3.8, 4.03, 18.06], [-3.82, 0.0, 19.95], [-1.9, 1.34, 19.96], [-1.9, 2.73, 21.86], [-3.84, 4.01, 21.86], [-3.74, 0.42, 23.28], [-1.88, 1.51, 23.79], [-17.09, 3.07, 7.11], [-15.19, 4.12, 6.55], [-18.99, 5.37, 8.49], [-17.09, 1.34, 8.59], [-17.09, 2.7, 10.5], [-18.99, 4.05, 10.45], [-15.19, 5.37, 12.37], [-17.09, 1.34, 12.37], [-17.09, 2.69, 14.27], [-15.19, 4.03, 14.27], [0.0, 0.0, 16.17], [-17.09, 1.34, 16.17], [-17.09, 2.69, 18.06], [0.0, 4.03, 18.06], [-18.97, 0.02, 19.93], [-17.07, 1.35, 19.96], [-16.99, 2.63, 21.92], [-18.94, 3.99, 21.81], [-0.07, 0.36, 23.25], [-17.09, 1.32, 23.83], [-0.72, 1.25, 47.02], [-16.52, 1.26, 47.22], [-14.55, 3.94, 46.09], [-16.36, 5.28, 45.3], [-16.36, 2.6, 45.29], [-18.12, 1.26, 44.44], [-16.26, 3.94, 43.31], [-0.49, 3.94, 43.19], [-16.75, 1.25, 41.5], [-0.97, 1.26, 41.4], [-18.12, 3.93, 40.24], [-0.92, 5.28, 39.46], [-0.92, 2.6, 39.45], [-15.37, 1.28, 38.67], [-0.88, 3.94, 37.51], [-16.74, 3.95, 37.41], [-1.4, 1.25, 35.69], [-17.27, 1.26, 35.59], [-15.43, 3.93, 34.43], [-17.22, 5.28, 33.65], [-17.22, 2.6, 33.65], [-0.02, 1.28, 32.86], [-17.18, 3.94, 31.7], [-1.4, 3.95, 31.6], [-17.7, 1.25, 29.93], [-14.54, 1.33, 29.74], [-0.05, 3.92, 28.67], [-1.83, 5.29, 27.86], [-1.84, 2.6, 27.83], [-16.33, 1.24, 27.14], [-1.74, 4.0, 25.95], [-17.56, 3.82, 26.03], [-13.38, 1.25, 47.02], [-10.19, 1.26, 47.22], [-8.22, 3.94, 46.09], [-10.04, 5.28, 45.3], [-10.03, 2.6, 45.29], [-11.79, 1.26, 44.44], [-9.93, 3.94, 43.31], [-13.14, 3.94, 43.19], [-10.42, 1.25, 41.5], [-13.63, 1.26, 41.4], [-11.79, 3.93, 40.24], [-13.58, 5.28, 39.46], [-13.58, 2.6, 39.45], [-9.04, 1.28, 38.67], [-13.54, 3.94, 37.51], [-10.41, 3.95, 37.41], [-14.06, 1.25, 35.69], [-10.94, 1.26, 35.59], [-9.1, 3.93, 34.43], [-10.89, 5.28, 33.65], [-10.89, 2.6, 33.65], [-12.68, 1.28, 32.86], [-10.85, 3.94, 31.7], [-14.05, 3.95, 31.6], [-11.35, 1.25, 29.9], [-8.21, 1.27, 29.72], [-12.72, 3.94, 28.56], [-14.48, 5.34, 27.8], [-14.58, 2.66, 27.82], [-10.01, 1.17, 27.12], [-14.41, 4.1, 25.81], [-11.2, 3.65, 25.84], [-7.05, 1.25, 47.02], [-3.86, 1.26, 47.22], [-1.89, 3.94, 46.09], [-3.71, 5.28, 45.3], [-3.7, 2.6, 45.29], [-5.46, 1.26, 44.44], [-3.6, 3.94, 43.31], [-6.81, 3.94, 43.19], [-4.09, 1.25, 41.5], [-7.3, 1.26, 41.4], [-5.46, 3.93, 40.24], [-7.25, 5.28, 39.46], [-7.25, 2.6, 39.45], [-2.71, 1.28, 38.67], [-7.21, 3.94, 37.51], [-4.08, 3.95, 37.41], [-7.73, 1.25, 35.69], [-4.61, 1.26, 35.59], [-2.78, 3.93, 34.43], [-4.56, 5.28, 33.65], [-4.56, 2.6, 33.65], [-6.35, 1.28, 32.86], [-4.52, 3.94, 31.7], [-7.72, 3.95, 31.6], [-5.0, 1.24, 29.89], [-1.91, 1.29, 29.83], [-6.42, 3.9, 28.62], [-8.15, 5.28, 27.78], [-8.2, 2.59, 27.8], [-3.63, 1.21, 27.06], [-8.06, 4.03, 25.78], [-4.86, 3.79, 26.0]], "largest_force_eV_per_A": 0.046}, "run_times": ["structure search with the learned potential PET-MAD and D3 (196 atoms): 225 s on 16 vCPUs (Intel Xeon).", "r²SCAN+rVV10 potentials and edges of a bulk crystal in our DFT code, 2 runs (2 to 8 atoms): 4 to 9 s each on 16 vCPUs (AMD EPYC, Intel Xeon).", "HSE06 band edges of a bulk crystal in our DFT code, 2 runs (2 to 8 atoms): 9 to 12 s each on 16 vCPUs (AMD EPYC, Intel Xeon).", "r²SCAN+rVV10 relaxation of a slab in our DFT code, 3 runs (96 to 196 atoms): 58 to 1,202 s each on 16 vCPUs (AMD EPYC, Intel Xeon).", "r²SCAN+rVV10 single point of a slab in our DFT code, 3 runs (96 to 196 atoms): 166 to 478 s each on 16 vCPUs (AMD EPYC, Intel Xeon)."]}